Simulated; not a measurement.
{"series": "Wet etching by HO₂⁻, keeping its O–O bond, with 3 further water molecules: SiF₃ bound to SiH₃ through a bridge", "what_changes": "the bridge", "about": "These values are gathered from the members' own records, and the series may have further members that aren't given here. A pair of members is compared in the methods that have both. The methods disagree on it if two put it in opposite orders, each by more than any stated margin, and it's otherwise too close to tell if one is within that margin. Signs are counted likewise. A percentage is null where the mean size is within the margin. Agreement between methods doesn't show that they're right.", "quantities": [{"quantity": "the free-energy barrier at 25 °C, in kJ/mol, as the largest rise from the separate reactants, their complex or an intermediate", "methods_and_checks": ["Each cluster is a free molecule, whose name gives the bond that breaks after a dash, or as atoms 1 and 2 of its SMILES, and one step's rate isn't a film's etch rate. The functionals' values are def2-TZVPD single points by PySCF 2.15.1, in SMD water unless another continuum is named, on B3LYP-D4's structures, which a learned potential proposed, and with B3LYP-D4's vibrations. Any CCSD(T) is Psi4 1.11's DLPNO, with MP2's correction to the basis limit and ωB97M-V's solvation. The separate reactants are the cluster alone, and the etchant with its waters, each at 1 mol/L but for water, which is pure. Every method's barrier is along the path whose top is the lowest found by ωB97M-V, though it may start from a minimum beside that path, and every method's highest free energy is on that same path, which needn't be the lowest by the other methods. These calculations missed their check against measurements. ωB97M-V's barriers are 13 kJ/mol (17%) off on average for molecules in water, and order 49 of 53 clearly different pairs rightly, but its differences are about as far off as the measured ones are large. Against films' etch rates it's 27 kJ/mol (30%) off for Si, Ge and their compounds, and 44 (54%) too low for metals' oxides. It orders only 24 of 35 clear pairs of films rightly, and wrongly makes nitride faster than silica in dilute HF, and Ge slower than Si in H₂O₂."], "members": [{"member": "SiF₃–OSiH₃", "note": "Associative. Its record lists a doubt.", "ωB97M-V": 61.5, "PBE0-D3(BJ)": 59.7, "r²SCAN-D4": 47.0, "LC-ωPBE-D3(BJ)": 56.7, "CCSD(T)": 74.0, "ωB97M-V in C-PCM": 66.9}, {"member": "SiF₃–N(SiH₃)₂", "note": "Associative.", "ωB97M-V": 78.9, "PBE0-D3(BJ)": 73.7, "r²SCAN-D4": 61.5, "LC-ωPBE-D3(BJ)": 73.1, "ωB97M-V in C-PCM": 78.9}], "agreement": {"margin": 4.0, "all methods": {"on_each_member's_sign": {"agree": 2, "disagree": 0}, "on_each_pair's_order": {"agree": 1, "disagree": 0}}, "PBE0-D3(BJ) against ωB97M-V": {"on_each_member's_sign": {"agree": 2, "disagree": 0}, "on_each_pair's_order": {"agree": 1, "disagree": 0}, "mean_difference": -3.5, "mean_absolute_difference_as_percent_of_the_mean_size": 5.0, "mean_absolute_difference_in_changes_between_members_as_percent_of_their_mean_size": 19.5}, "r²SCAN-D4 against ωB97M-V": {"on_each_member's_sign": {"agree": 2, "disagree": 0}, "on_each_pair's_order": {"agree": 1, "disagree": 0}, "mean_difference": -16.0, "mean_absolute_difference_as_percent_of_the_mean_size": 22.7, "mean_absolute_difference_in_changes_between_members_as_percent_of_their_mean_size": 16.7}, "LC-ωPBE-D3(BJ) against ωB97M-V": {"on_each_member's_sign": {"agree": 2, "disagree": 0}, "on_each_pair's_order": {"agree": 1, "disagree": 0}, "mean_difference": -5.3, "mean_absolute_difference_as_percent_of_the_mean_size": 7.5, "mean_absolute_difference_in_changes_between_members_as_percent_of_their_mean_size": 5.7}, "ωB97M-V in C-PCM against ωB97M-V": {"on_each_member's_sign": {"agree": 2, "disagree": 0}, "on_each_pair's_order": {"agree": 1, "disagree": 0}, "mean_difference": 2.7, "mean_absolute_difference_as_percent_of_the_mean_size": 3.8, "mean_absolute_difference_in_changes_between_members_as_percent_of_their_mean_size": 31.0}}}, {"quantity": "the path's highest free energy above the separate reactants at 25 °C, in kJ/mol", "methods_and_checks": ["Each cluster is a free molecule, whose name gives the bond that breaks after a dash, or as atoms 1 and 2 of its SMILES, and one step's rate isn't a film's etch rate. The functionals' values are def2-TZVPD single points by PySCF 2.15.1, in SMD water unless another continuum is named, on B3LYP-D4's structures, which a learned potential proposed, and with B3LYP-D4's vibrations. Any CCSD(T) is Psi4 1.11's DLPNO, with MP2's correction to the basis limit and ωB97M-V's solvation. The separate reactants are the cluster alone, and the etchant with its waters, each at 1 mol/L but for water, which is pure. Every method's barrier is along the path whose top is the lowest found by ωB97M-V, though it may start from a minimum beside that path, and every method's highest free energy is on that same path, which needn't be the lowest by the other methods. These calculations missed their check against measurements. ωB97M-V's barriers are 13 kJ/mol (17%) off on average for molecules in water, and order 49 of 53 clearly different pairs rightly, but its differences are about as far off as the measured ones are large. Against films' etch rates it's 27 kJ/mol (30%) off for Si, Ge and their compounds, and 44 (54%) too low for metals' oxides. It orders only 24 of 35 clear pairs of films rightly, and wrongly makes nitride faster than silica in dilute HF, and Ge slower than Si in H₂O₂."], "members": [{"member": "SiF₃–OSiH₃", "ωB97M-V": 29.8, "PBE0-D3(BJ)": 34.1, "r²SCAN-D4": 27.0, "LC-ωPBE-D3(BJ)": 34.1, "CCSD(T)": 33.1, "ωB97M-V in C-PCM": 33.8}, {"member": "SiF₃–N(SiH₃)₂", "ωB97M-V": 34.2, "PBE0-D3(BJ)": 39.1, "r²SCAN-D4": 33.6, "LC-ωPBE-D3(BJ)": 39.5, "ωB97M-V in C-PCM": 38.2}], "agreement": {"margin": 4.0, "all methods": {"on_each_member's_sign": {"agree": 2, "disagree": 0}, "on_each_pair's_order": {"agree": 1, "disagree": 0}}, "PBE0-D3(BJ) against ωB97M-V": {"on_each_member's_sign": {"agree": 2, "disagree": 0}, "on_each_pair's_order": {"agree": 1, "disagree": 0}, "mean_difference": 4.6, "mean_absolute_difference_as_percent_of_the_mean_size": 14.4, "mean_absolute_difference_in_changes_between_members_as_percent_of_their_mean_size": 13.6}, "r²SCAN-D4 against ωB97M-V": {"on_each_member's_sign": {"agree": 2, "disagree": 0}, "on_each_pair's_order": {"agree": 1, "disagree": 0}, "mean_difference": -1.7, "mean_absolute_difference_as_percent_of_the_mean_size": 5.3, "mean_absolute_difference_in_changes_between_members_as_percent_of_their_mean_size": 50.0}, "LC-ωPBE-D3(BJ) against ωB97M-V": {"on_each_member's_sign": {"agree": 2, "disagree": 0}, "on_each_pair's_order": {"agree": 1, "disagree": 0}, "mean_difference": 4.8, "mean_absolute_difference_as_percent_of_the_mean_size": 15.0, "mean_absolute_difference_in_changes_between_members_as_percent_of_their_mean_size": 22.7}, "ωB97M-V in C-PCM against ωB97M-V": {"on_each_member's_sign": {"agree": 2, "disagree": 0}, "on_each_pair's_order": {"agree": 1, "disagree": 0}, "mean_difference": 4.0, "mean_absolute_difference_as_percent_of_the_mean_size": 12.5, "mean_absolute_difference_in_changes_between_members_as_percent_of_their_mean_size": 0.0}}}]}